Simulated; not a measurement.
{"property": "local vibrational modes of a defect", "host": "cubic BN", "formula": "BN", "defect": "C on a site of B paired with O on a site of N", "symbol": "C_B–O_N", "charge": "-1", "space_group_of_the_host": "F-43m", "series": ["Local modes of C on a site of B paired with another defect, in cubic BN", "Local modes of C_B–O_N in cubic BN, by charge", "Local modes of C_B–O_N(-1) across hosts"], "method": "Every value is calculated by DFT, and not measured, in the plane-wave PAW program VASP 6.6.1, and is in the meta-GGA r²SCAN unless it's under another method's name. The cell has 96 sites, on the lattice of r²SCAN in our DFT code, with one mean-value k-point, a cutoff of 500 eV and the PAW files B_GW, C_GW_new, N_GW_new and O_GW_new. Its charge has a uniform background, and its forces no correction for that. Each run began with a rough one in PBEsol, from neutral atoms, whose mismatch in charge can set off a BRMIX warning there. The form and spin that it starts from were the lowest at this charge in HSE06, in a search of many sites, shapes and spins in our DFT code, on an earlier build, in which this charge is stable for some Fermi levels. That leaves out states whose carrier spreads into the host's bands. Such a search misses a lower form in about 4% of cases. r²SCAN relaxed that start, and moved each light atom (C#1 and O#2) by ±0.02 Å along three axes. The other force constants began as the perfect supercell's in r²SCAN, with guessed springs for new bonds. Those that a local mode needs were then calculated, by further moves along it, until at least 95% of it lay along calculated moves. That analysis is by our own code. To compare methods, the screened hybrid HSE06 and the GGAs PBEsol and RPBE were each set to relax the defect in that cell, and to move one light atom there along its stiffest axis. All keep that one lattice. Each method's own would change its values. There is no dispersion term, spin–orbit coupling, temperature or zero-point expansion of the lattice.", "lab_check": "For modes of heavier atoms, r²SCAN passed a check against 45 measured lines in semiconductors, with none in an oxide. It found no mode for one. Its harmonic values of the rest were 2.0% off on average and 9% at worst, and its changes between defects in one host were 8% off, with the right sign in 269 of the 270 that were over 3%. HSE06 was about 2% off, and PBEsol and RPBE 3 to 4% too low. Over both H and heavier atoms, 45 isotope shifts were 4.6% off. Most of the measured lines were read in abstracts, reviews and tables, and no mode in a gap of the host's bands was among them.", "known_error": "In 95 defects in oxides, nitrides and other crystals with wide gaps, a cell of about twice this size changed local modes by 0.5% on average and 2.6% at most, but for one that relaxed otherwise. A 2×2×2 k-mesh changed those of about 120 defects by 0.2% on average and 3% at most. Harder PAW files at 950 eV changed 115 defects' modes by 0.5% on average and 7% at most. Moving every atom changed three defects' by at most 0.2%. A mode near a band's edge can count as local in one cell and not in another, and one can be missed if it's weakly localised, above all in a gap, or if it lies mostly on a displaced neighbour. Under 1,000 cm⁻¹ HSE06's values, which come from its forces, are now and then rough. ", "definitions": "A local mode here lies outside the perfect crystal's phonon bands (over 1% above their top, or in a gap and 2.5% clear of them), and has at least 30% of its kinetic energy on the light atoms and their neighbours. The defect's other atoms may have modes of their own, which are given apart, and only where they were calculated and lie over 2% above the bands. The point group is that of the atoms within about 3 Å of the defect, to 0.05 Å. Modes that it makes degenerate are given as one, at their mean, since the cell's shape and its k-points can split them, and can lower the point group too. Wavenumbers are harmonic unless they're called anharmonic, and are for each element's commonest isotope. Whether a mode shows in infrared absorption or Raman scattering isn't calculated. A light atom's force constants and own wavenumbers are with every other atom held, along its three principal axes, and aren't lines of a spectrum. Its quartiles are those of the wavenumbers among which its kinetic energy along that axis is shared once all atoms move. Inside the host's bands these are rough, since they rest mostly on the perfect crystal's force constants, and are no sharp lines. A small v is a vacancy.", "notes": ["In the search this charge was stable over less than 0.15 eV of Fermi levels in HSE06, so it may not occur in equilibrium."], "structure_in_r²SCAN": {"shape": "One C lies 0.65 Å from a 4-fold site of B, with 2 N at 1.44 Å and 1 B at 1.57 Å. One O lies 0.42 Å from a 4-fold site of N, with 3 B at 1.46 to 1.53 Å. Those two atoms are 2.09 Å apart. Of the host's other atoms, these have drawn apart: B–N from 1.56 to 2.33 Å.", "point_group": "Cs", "atoms_Å": {"C#1": "0.000 0.000 0.000", "O#2": "-0.803 0.799 -1.762", "N#3": "1.189 0.628 0.507", "N#4": "-0.619 -1.192 0.515", "B#5": "0.248 1.563 -2.422", "B#6": "-1.568 -0.256 -2.420", "B#7": "-1.095 1.093 -0.289"}, "largest_force_left_eV/Å": 0.008}, "electrons_in_r²SCAN": {"net_spin_μB": 1, "moments_in_the_atoms'_spheres_μB": {"C#1": 0.52, "O#2": 0.05}, "least_gap_within_one_spin_at_the_k_point_eV": 2.67, "energies_of_other_net_spins_above_it_unrelaxed_eV": {"3 μB": 4.87}}, "top_of_the_host's_phonon_bands_in_r²SCAN": "1312 cm⁻¹, from the force constants of a perfect cell of 216 sites. Those lack the long-range field of the longest longitudinal optical waves, which may lie higher, or in a gap. Without that field a gap among the optical bands can also close, and a mode in it then isn't listed.", "local_modes": "In r²SCAN none was found about C#1 and O#2, whose motion is shared among the host's own modes, or only weakly localised.", "light_atoms_in_r²SCAN": [{"atom": "C#1", "neighbours_Å": {"N#3": 1.438, "N#4": 1.439, "B#7": 1.574}, "principal_axes": [{"axis": "-0.64 0.57 -0.51", "force_constant_eV/Å²": 49.7, "own_wavenumber_cm⁻¹": 1062, "quartiles_cm⁻¹": [680, 1210, 1300]}, {"axis": "0.68 0.73 -0.03", "force_constant_eV/Å²": 46.4, "own_wavenumber_cm⁻¹": 1026, "quartiles_cm⁻¹": [620, 1200, 1260]}, {"axis": "-0.36 0.37 0.86", "force_constant_eV/Å²": 19.1, "own_wavenumber_cm⁻¹": 658, "quartiles_cm⁻¹": [480, 660, 750]}]}, {"atom": "O#2", "neighbours_Å": {"B#5": 1.457, "B#6": 1.46, "B#7": 1.531}, "principal_axes": [{"axis": "-0.16 -0.28 0.94", "force_constant_eV/Å²": 39.6, "own_wavenumber_cm⁻¹": 821, "quartiles_cm⁻¹": [540, 860, 970]}, {"axis": "0.69 0.65 0.32", "force_constant_eV/Å²": 38.7, "own_wavenumber_cm⁻¹": 812, "quartiles_cm⁻¹": [550, 840, 1020]}, {"axis": "-0.70 0.71 0.09", "force_constant_eV/Å²": 15.7, "own_wavenumber_cm⁻¹": 516, "quartiles_cm⁻¹": [370, 430, 540]}]}], "own_wavenumber_of_C#1_along_its_stiffest_axis": {"by_method_cm⁻¹": {"r²SCAN": 1062, "HSE06": 1071, "PBEsol": 1024, "RPBE": 1033}, "methods'_range_as_%_of_their_mean": 4.5}, "bonds_by_method_Å": {"mean from C#1 to N#3 and N#4": {"r²SCAN": 1.438, "HSE06": 1.434, "PBEsol": 1.438, "RPBE": 1.441}, "mean from O#2 to B#5 and B#6": {"r²SCAN": 1.458, "HSE06": 1.459, "PBEsol": 1.46, "RPBE": 1.461}}, "host_crystal": {"primitive_cell_Å": ["1.8049 -1.8049 0.0000", "-1.8049 0.0000 -1.8049", "1.8049 1.8049 0.0000"], "supercell_matrices": {"96 sites": [[2, -2, 0], [4, 3, 3], [-2, 1, 3]]}}, "run_times": ["r²SCAN relaxation, force constants and local modes, in VASP, in the small cell (96 atoms): 3,128 s on 16 vCPUs (AMD EPYC).", "HSE06 relaxation and displacements, in VASP, in the small cell (96 atoms): 1,311 s on 32 vCPUs (AMD EPYC).", "PBEsol relaxation and displacements, in VASP, in the small cell (96 atoms): 449 s on 16 vCPUs (AMD EPYC).", "RPBE relaxation and displacements, in VASP, in the small cell (96 atoms): 419 s on 16 vCPUs (AMD EPYC).", "r²SCAN single point at another spin, in VASP, in the small cell (96 atoms): 116 s on 16 vCPUs (AMD EPYC)."]}